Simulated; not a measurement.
{"subject": "Diffusion of Cl along the Σ5 (001) twist boundary of Ir (fcc)", "series": ["Solutes and the host's own atoms diffusing along the Σ5 (001) twist boundary of Ir (fcc), in which the moving element changes", "Diffusion of Cl along grain boundaries of Ir (fcc), in which the boundary changes", "Diffusion of Cl along the Σ5 (001) twist boundary of metals, in which the host changes"], "method": "Plane-wave PAW r²SCAN, at a cutoff of 570 eV, with no spin–orbit coupling, zero-point energy, tunnelling or entropy. The periodic cell has 140 sites and one defect, 8.6 Å from its images. Its size is fixed, as are the atoms at its second boundary, 13.7 Å away. The perfect crystal's cell has 108 sites, and meshes that are about as dense. A learned potential proposed the defect's forms and the hops between them, some of several atoms at once, within about 4.5 Å of the boundary. An optimiser of ours then relaxed on r²SCAN's forces the forms that might be lowest, and the forms and saddles of the lowest routes, aiming at 0.03 eV/Å, on 5 k-points and with a Gaussian smearing of 0.25 eV. Those runs had no spin. It passed by those of the host's hops that the potential, corrected by the case's DFT results, put about 0.3 eV or more under their route's top. For some lesser hop it found only a path that stays under the route's top, and no saddle. Hops in which atoms pass from site to site in a ring round the cell were left out. Each relaxed hop was traced from end to end, in steps that move no atom by more than about 1 Å, so a short one may have no points but its ends and its top. No frequencies were calculated. Each energy is a single point on 28 k-points, with a search for lower electronic states, extrapolated from a smearing of 0.15 eV. There the program solves a few k-points and interpolates to the rest, and the search's trials take a coarser mesh. The other methods are such single points on r²SCAN's deciding structures, on 28 k-points, scaled to their own volume of Ir: PBEsol (390 eV, lengths × 0.9959) and RPBE (390 eV, lengths × 1.011). Lengths, charges and moments are r²SCAN's. A route is a chain of hops that carries Cl on without end, at least partly along the named direction, and its migration barrier is its highest point over that defect's lowest form. A guest and its vacancy or extra atom travel together, within about half the cell's width, so routes on which they part are left out. Each activation energy counts from the lowest state in its own cell, so where the boundary binds the mover it can have a higher one than the crystal and still carry more. An activation energy adds the cost of forming that defect from the lowest state of Cl in the same cell, with the host's atoms taken from or given to the perfect crystal.", "known_errors": "In random cases without a gap, a second search, twice as hard and on another potential, changed the easiest direction's value by 0.03 eV on average (2% of the mean value), and by over 0.1 eV in 4 of 32, and the other direction's by 0.02 eV on average (1% of the mean value), and by over 0.1 eV in 3 of 32. In tests, mostly of metals' grain boundaries, a new search in a cell of about twice the area changed the easiest direction's value by 0.15 eV on average (8% of the mean value), and by over 0.1 eV in 7 of 12, and the other direction's by 0.13 eV on average (6% of the mean value), and by over 0.1 eV in 3 of 11. One ordered boundary or interface at 0 K isn't a real one, which is more disordered and has many routes.", "lab_check": "This sort missed its lab check, of activation energies in metals. Differences between guests in one metal were off by 0.41 eV, or 148% of their measured size. Differences between metals' self-diffusion were off by 0.50 eV, or 54% of their measured size. Most guests' measurements are of the triple product, which includes segregation, and were compared with the route's top over the guest in the perfect crystal. The median of three of our higher-energy boundaries stood for a polycrystal. Each was taken in its easiest direction, though a real polycrystal needs the harder ones too.", "clean_boundary": {"method": "r²SCAN", "crystal": "fcc", "sigma": 5, "disorientation_deg": 36.87, "energy_J_m2": 1.34, "excess_volume_A": 0.26, "work_of_separation_J_m2": 4.97, "roomiest_hole_radius_A": 2.02, "roomiest_hole_radius_in_the_bulk_A": 1.92, "repeat_in_coincidence_cells": 1, "found_by": "A search of 1,067 trials on interatomic potentials, ranked by the learned PET-MAD, varied the grains' slide, the boundary's number of atoms and its repeat, at the crystal's composition. r²SCAN relaxed the lowest candidates, and this is the lowest of those that ended soundly, or the simplest that ties with it."}, "doubts": ["Some of these results are doubtful; see the notes after them."], "in_the_perfect_crystal": [{"defect": "Cl on a site", "searched": {"PET-MAD": {"starts": 5, "forms": 1}, "r²SCAN": {"forms": 1}}, "forms": [{"form": "A", "Cl": {"neighbours_A": {"Ir": [2.34, 2.34, 2.34]}, "next_atom_beyond_those_A": 2.84, "Voronoi_volume_A3": 14.7, "from_the_nearest_Ir_site_A": 0.6, "Bader_charge_e": -0.31}, "over_the_lowest_form_eV": {"r²SCAN": 0.0}}], "lowest_form_over_the_lowest_state_of_Cl_here_eV": {"r²SCAN": 0.2, "PBEsol": 0.0, "RPBE": 0.1}}, {"defect": "Cl in place of Ir, with one Ir vacancy", "searched": {"PET-MAD": {"starts": 26, "forms": 10, "paths": 221}, "r²SCAN": {"forms": 2, "paths": 1, "further_tops_looked_at": 5}}, "forms": [{"form": "A", "Cl": {"neighbours_A": {"Ir": [2.4, 2.4, 2.4, 2.4]}, "next_atom_beyond_those_A": 3.08, "Voronoi_volume_A3": 17.7, "from_the_nearest_Ir_site_A": 1.36, "Bader_charge_e": -0.37}, "emptiest_Ir_site_before_it_was_emptied": {"neighbours_A": {"Ir": [2.72, 2.72, 2.72, 2.72, 2.72, 2.72, 2.72, 2.72, 2.72, 2.72, 2.72, 2.72]}, "next_atom_beyond_those_A": 3.84, "Voronoi_volume_A3": 14.2}, "nearest_atom_to_that_site_now_A": 1.36, "Cl_to_that_A": 1.36, "over_the_lowest_form_eV": {"r²SCAN": 0.0}}, {"form": "B", "Cl": {"neighbours_A": {"Ir": [2.32, 2.35, 2.37]}, "next_atom_beyond_those_A": 2.79, "Voronoi_volume_A3": 14.8, "from_the_nearest_Ir_site_A": 0.63, "Bader_charge_e": -0.32}, "emptiest_Ir_site_before_it_was_emptied": {"neighbours_A": {"Ir": [2.72, 2.72, 2.72, 2.72, 2.72, 2.72, 2.72, 2.72, 2.72, 2.72, 2.72, 2.72]}, "next_atom_beyond_those_A": 3.84, "Voronoi_volume_A3": 14.2}, "nearest_atom_to_that_site_now_A": 2.52, "Cl_to_that_A": 4.37, "over_the_lowest_form_eV": {"r²SCAN": 1.72}}], "lowest_form_over_the_lowest_state_of_Cl_here_eV": {"r²SCAN": 0.0, "PBEsol": 0.2, "RPBE": 0.0}, "main_hops": [{"hop": 1, "between_forms": ["A", "B"], "atoms_that_move_A": [["Ir", 2.63], ["Cl", 1.42]], "Cl_at_the_top": {"neighbours_A": {"Ir": [2.35, 2.39, 2.46, 2.46, 2.53]}, "next_atom_beyond_those_A": 3.03, "Voronoi_volume_A3": 16.0, "Bader_charge_e": -0.35}, "top_over_its_two_ends_eV": {"r²SCAN": [3.19, 1.47]}, "top_over_the_lowest_form_eV": {"r²SCAN": 3.19}}], "lowest_route_in_any_direction": {"hops_in_a_repeat": 6, "repeat_A": 2.72, "highest_hop": 1, "migration_barrier_eV": {"r²SCAN": 3.19, "PBEsol": 3.26, "RPBE": 2.98}}}, {"defect": "Cl as an interstitial, or on a site beside an interstitial Ir atom", "not_calculated": "The learned potential put this defect's forms, and any routes that it found, over 1 eV above another's."}], "at_the_boundary": [{"defect": "Cl on a site", "searched": {"PET-MAD": {"starts": 36, "forms": 22}, "r²SCAN": {"forms": 9}}, "forms": [{"form": "A", "Cl": {"height_A": 0.59, "neighbours_A": {"Ir": [2.23, 2.31, 2.43, 2.66]}, "next_atom_beyond_those_A": 2.91, "Voronoi_volume_A3": 16.2, "from_the_nearest_Ir_site_A": 0.74, "Bader_charge_e": -0.35}, "over_the_lowest_form_eV": {"r²SCAN": 0.0}}, {"form": "B", "Cl": {"height_A": 0.58, "neighbours_A": {"Ir": [2.23, 2.31, 2.43, 2.66]}, "next_atom_beyond_those_A": 2.92, "Voronoi_volume_A3": 16.1, "from_the_nearest_Ir_site_A": 0.74, "Bader_charge_e": -0.35}, "over_the_lowest_form_eV": {"r²SCAN": 0.04}}], "lowest_form_over_the_lowest_state_of_Cl_here_eV": {"r²SCAN": 0.32, "PBEsol": 0.03, "RPBE": 0.3}}, {"defect": "Cl in place of Ir, with one Ir vacancy", "searched": {"PET-MAD": {"starts": 292, "forms": 260, "paths": 939}, "r²SCAN": {"forms": 25, "paths": 20, "further_tops_looked_at": 15}}, "forms": [{"form": "A", "Cl": {"height_A": 0.0, "neighbours_A": {"Ir": [2.52, 2.53, 2.77, 2.77]}, "next_atom_beyond_those_A": 3.21, "Voronoi_volume_A3": 20.1, "from_the_nearest_Ir_site_A": 1.25, "Bader_charge_e": -0.39}, "emptiest_Ir_site_before_it_was_emptied": {"height_A": 1.17, "neighbours_A": {"Ir": [2.5, 2.66, 2.66, 2.67, 2.67, 2.69, 2.69, 2.74, 2.75, 2.78]}, "next_atom_beyond_those_A": 3.48, "Voronoi_volume_A3": 15.0}, "nearest_atom_to_that_site_now_A": 1.26, "Cl_to_that_A": 1.26, "over_the_lowest_form_eV": {"r²SCAN": 0.0}}, {"form": "B", "Cl": {"height_A": 0.01, "neighbours_A": {"Ir": [2.51, 2.54, 2.76, 2.79]}, "next_atom_beyond_those_A": 3.21, "Voronoi_volume_A3": 20.1, "from_the_nearest_Ir_site_A": 1.25, "Bader_charge_e": -0.39}, "emptiest_Ir_site_before_it_was_emptied": {"height_A": 1.17, "neighbours_A": {"Ir": [2.5, 2.66, 2.66, 2.67, 2.67, 2.69, 2.69, 2.73, 2.76, 2.79]}, "next_atom_beyond_those_A": 3.48, "Voronoi_volume_A3": 15.0}, "nearest_atom_to_that_site_now_A": 1.26, "Cl_to_that_A": 1.26, "over_the_lowest_form_eV": {"r²SCAN": 0.02}}, {"form": "C", "Cl": {"height_A": 0.0, "neighbours_A": {"Ir": [2.52, 2.54, 2.75, 2.76]}, "next_atom_beyond_those_A": 3.23, "Voronoi_volume_A3": 20.1, "from_the_nearest_Ir_site_A": 1.26, "Bader_charge_e": -0.39}, "emptiest_Ir_site_before_it_was_emptied": {"height_A": 1.17, "neighbours_A": {"Ir": [2.51, 2.66, 2.66, 2.67, 2.67, 2.69, 2.69, 2.74, 2.75, 2.78]}, "next_atom_beyond_those_A": 3.48, "Voronoi_volume_A3": 15.0}, "nearest_atom_to_that_site_now_A": 1.26, "Cl_to_that_A": 1.26, "over_the_lowest_form_eV": {"r²SCAN": 0.03}}, {"form": "D", "Cl": {"height_A": 0.64, "neighbours_A": {"Ir": [2.28, 2.29, 2.44]}, "next_atom_beyond_those_A": 2.78, "Voronoi_volume_A3": 17.9, "from_the_nearest_Ir_site_A": 0.77, "Bader_charge_e": -0.34}, "emptiest_Ir_site_before_it_was_emptied": {"height_A": 1.17, "neighbours_A": {"Ir": [2.5, 2.66, 2.66, 2.67, 2.67, 2.69, 2.69, 2.74, 2.75, 2.79]}, "next_atom_beyond_those_A": 3.48, "Voronoi_volume_A3": 15.0}, "nearest_atom_to_that_site_now_A": 2.38, "Cl_to_that_A": 2.38, "over_the_lowest_form_eV": {"r²SCAN": 1.17}}, {"form": "E", "Cl": {"height_A": 0.63, "neighbours_A": {"Ir": [2.26, 2.31, 2.37]}, "next_atom_beyond_those_A": 2.84, "Voronoi_volume_A3": 17.0, "from_the_nearest_Ir_site_A": 0.72, "Bader_charge_e": -0.34}, "emptiest_Ir_site_before_it_was_emptied": {"height_A": 1.17, "neighbours_A": {"Ir": [2.5, 2.66, 2.66, 2.67, 2.67, 2.69, 2.69, 2.74, 2.75, 2.79]}, "next_atom_beyond_those_A": 3.49, "Voronoi_volume_A3": 15.0}, "nearest_atom_to_that_site_now_A": 1.71, "Cl_to_that_A": 3.41, "host_atoms_well_off_their_sites": 1, "over_the_lowest_form_eV": {"r²SCAN": 1.84}}, {"form": "F", "Cl": {"height_A": 0.54, "neighbours_A": {"Ir": [2.24, 2.28, 2.48, 2.52]}, "next_atom_beyond_those_A": 2.9, "Voronoi_volume_A3": 16.0, "from_the_nearest_Ir_site_A": 0.79, "Bader_charge_e": -0.36}, "emptiest_Ir_site_before_it_was_emptied": {"height_A": 1.17, "neighbours_A": {"Ir": [2.51, 2.66, 2.66, 2.67, 2.67, 2.69, 2.69, 2.74, 2.75, 2.78]}, "next_atom_beyond_those_A": 3.48, "Voronoi_volume_A3": 15.0}, "nearest_atom_to_that_site_now_A": 2.4, "Cl_to_that_A": 3.34, "over_the_lowest_form_eV": {"r²SCAN": 1.85}}, {"form": "G", "Cl": {"height_A": 0.54, "neighbours_A": {"Ir": [2.2, 2.3, 2.36]}, "next_atom_beyond_those_A": 2.76, "Voronoi_volume_A3": 16.3, "from_the_nearest_Ir_site_A": 0.8, "Bader_charge_e": -0.35}, "emptiest_Ir_site_before_it_was_emptied": {"height_A": 1.17, "neighbours_A": {"Ir": [2.5, 2.66, 2.66, 2.67, 2.67, 2.69, 2.69, 2.73, 2.75, 2.79]}, "next_atom_beyond_those_A": 3.48, "Voronoi_volume_A3": 15.0}, "nearest_atom_to_that_site_now_A": 2.39, "Cl_to_that_A": 3.4, "over_the_lowest_form_eV": {"r²SCAN": 1.86}}], "lowest_form_over_the_lowest_state_of_Cl_here_eV": {"r²SCAN": 0.0, "PBEsol": 0.0, "RPBE": 0.0}, "main_hops": [{"hop": 1, "between_forms": ["F", "G"], "atoms_that_move_A": [["Cl", 2.99]], "Cl_at_the_top": {"height_A": 0.33, "neighbours_A": {"Ir": [2.15, 2.23, 2.3]}, "next_atom_beyond_those_A": 2.76, "Voronoi_volume_A3": 17.6, "Bader_charge_e": -0.38}, "top_over_its_two_ends_eV": {"r²SCAN": [0.52, 0.51]}, "top_over_the_lowest_form_eV": {"r²SCAN": 2.37}}, {"hop": 2, "between_forms": ["E", "one that isn't listed"], "atoms_that_move_A": [["Ir", 1.67]], "Ir_at_the_top": {"height_A": 1.01, "neighbours_A": {"Cl": [2.42], "Ir": [2.51, 2.55, 2.62, 2.65, 2.69, 2.87]}, "next_atom_beyond_those_A": 3.08, "Voronoi_volume_A3": 16.2, "Bader_charge_e": 0.1}, "top_over_the_lowest_form_eV": {"r²SCAN": 2.43}}, {"hop": 3, "between_forms": ["one that isn't listed", "one that isn't listed"], "atoms_that_move_A": [["Ir", 2.25], ["Ir", 1.21]], "Ir_at_the_top": {"height_A": 0.01, "neighbours_A": {"Ir": [2.51, 2.54, 2.62, 2.65, 2.84, 3.02]}, "next_atom_beyond_those_A": 3.21, "Voronoi_volume_A3": 18.5, "Bader_charge_e": 0.07}, "top_over_the_lowest_form_eV": {"r²SCAN": 2.44}}, {"hop": 4, "between_forms": ["one that isn't listed", "one that isn't listed"], "atoms_that_move_A": [["Ir", 1.67]], "Ir_at_the_top": {"height_A": 1.01, "neighbours_A": {"Cl": [2.42], "Ir": [2.51, 2.55, 2.62, 2.65, 2.7, 2.86]}, "next_atom_beyond_those_A": 3.09, "Voronoi_volume_A3": 16.2, "Bader_charge_e": 0.09}, "top_over_the_lowest_form_eV": {"r²SCAN": 2.48}}, {"hop": 5, "between_forms": ["E", "D"], "atoms_that_move_A": [["Ir", 1.73]], "Ir_at_the_top": {"height_A": 0.94, "neighbours_A": {"Ir": [2.51, 2.52, 2.57, 2.59, 2.62]}, "next_atom_beyond_those_A": 2.93, "Voronoi_volume_A3": 17.5, "Bader_charge_e": 0.04}, "top_over_its_two_ends_eV": {"r²SCAN": [0.66, 1.32]}, "top_over_the_lowest_form_eV": {"r²SCAN": 2.49}}], "lowest_route_along_[310]": {"highest_hop": 5, "migration_barrier_eV": {"r²SCAN": 2.49, "PBEsol": 2.36, "RPBE": 2.25}}, "lowest_route_along_[-130]": {"highest_hop": 5, "migration_barrier_eV": {"r²SCAN": 2.49, "PBEsol": 2.36, "RPBE": 2.25}}}, {"defect": "Cl as an interstitial, or on a site beside an interstitial Ir atom", "searched": {"PET-MAD": {"starts": 260, "forms": 171, "paths": 1177}, "r²SCAN": {"forms": 22, "paths": 18, "further_tops_looked_at": 37}}, "forms": [{"form": "A", "Cl": {"height_A": 0.95, "neighbours_A": {"Ir": [2.29, 2.42, 2.43, 2.5, 2.51]}, "next_atom_beyond_those_A": 2.96, "Voronoi_volume_A3": 14.5, "from_the_nearest_Ir_site_A": 0.99, "Bader_charge_e": -0.36}, "Ir_atom_farthest_off_a_site": {"height_A": 0.63, "neighbours_A": {"Ir": [2.55, 2.58, 2.59, 2.6, 2.64, 2.67, 2.68, 2.73, 2.73, 2.89], "Cl": [3.03]}, "next_atom_beyond_those_A": 3.63, "Voronoi_volume_A3": 14.5, "from_the_nearest_Ir_site_A": 1.39}, "Cl_to_that_A": 3.03, "host_atoms_well_off_their_sites": 5, "over_the_lowest_form_eV": {"r²SCAN": 0.0}}, {"form": "B", "Cl": {"height_A": 0.96, "neighbours_A": {"Ir": [2.29, 2.43, 2.43, 2.5, 2.51]}, "next_atom_beyond_those_A": 2.96, "Voronoi_volume_A3": 14.5, "from_the_nearest_Ir_site_A": 0.99, "Bader_charge_e": -0.37}, "Ir_atom_farthest_off_a_site": {"height_A": 0.63, "neighbours_A": {"Ir": [2.55, 2.57, 2.6, 2.6, 2.64, 2.67, 2.68, 2.73, 2.73, 2.9], "Cl": [3.04]}, "next_atom_beyond_those_A": 3.64, "Voronoi_volume_A3": 14.5, "from_the_nearest_Ir_site_A": 1.4}, "Cl_to_that_A": 3.04, "host_atoms_well_off_their_sites": 5, "over_the_lowest_form_eV": {"r²SCAN": 0.0}}, {"form": "C", "Cl": {"height_A": 0.95, "neighbours_A": {"Ir": [2.29, 2.42, 2.43, 2.5, 2.5]}, "next_atom_beyond_those_A": 2.96, "Voronoi_volume_A3": 14.5, "from_the_nearest_Ir_site_A": 0.99, "Bader_charge_e": -0.36}, "Ir_atom_farthest_off_a_site": {"height_A": 0.63, "neighbours_A": {"Ir": [2.55, 2.58, 2.6, 2.6, 2.64, 2.67, 2.68, 2.73, 2.73, 2.89], "Cl": [3.03]}, "next_atom_beyond_those_A": 3.63, "Voronoi_volume_A3": 14.5, "from_the_nearest_Ir_site_A": 1.39}, "Cl_to_that_A": 3.03, "host_atoms_well_off_their_sites": 5, "over_the_lowest_form_eV": {"r²SCAN": 0.01}}, {"form": "D", "Cl": {"height_A": 0.95, "neighbours_A": {"Ir": [2.29, 2.42, 2.43, 2.5, 2.51]}, "next_atom_beyond_those_A": 2.96, "Voronoi_volume_A3": 14.5, "from_the_nearest_Ir_site_A": 0.99, "Bader_charge_e": -0.36}, "Ir_atom_farthest_off_a_site": {"height_A": 0.63, "neighbours_A": {"Ir": [2.55, 2.57, 2.6, 2.6, 2.64, 2.67, 2.68, 2.73, 2.73, 2.89], "Cl": [3.03]}, "next_atom_beyond_those_A": 3.63, "Voronoi_volume_A3": 14.5, "from_the_nearest_Ir_site_A": 1.39}, "Cl_to_that_A": 3.03, "host_atoms_well_off_their_sites": 5, "over_the_lowest_form_eV": {"r²SCAN": 0.01}}, {"form": "E", "Cl": {"height_A": 1.8, "neighbours_A": {"Ir": [2.17, 2.19, 2.2, 2.29, 2.45, 2.48]}, "next_atom_beyond_those_A": 3.02, "Voronoi_volume_A3": 12.0, "from_the_nearest_Ir_site_A": 1.27, "Bader_charge_e": -0.43}, "Ir_atom_farthest_off_a_site": {"height_A": 0.71, "neighbours_A": {"Ir": [2.53, 2.58, 2.66, 2.67, 2.68, 2.68, 2.71, 2.71, 2.74, 2.79]}, "next_atom_beyond_those_A": 3.55, "Voronoi_volume_A3": 14.9, "from_the_nearest_Ir_site_A": 1.31}, "Cl_to_that_A": 4.47, "host_atoms_well_off_their_sites": 8, "over_the_lowest_form_eV": {"r²SCAN": 1.4}}], "lowest_form_over_the_lowest_state_of_Cl_here_eV": {"r²SCAN": 2.15, "PBEsol": 1.74, "RPBE": 1.94}, "main_hops": [{"hop": 1, "between_forms": ["one that isn't listed", "D"], "atoms_that_move_A": [["Ir", 1.39], ["Ir", 1.3], ["Ir", 1.24], ["Ir", 1.24], ["Cl", 1.19], ["Ir", 1.02]], "Cl_at_the_top": {"height_A": 1.51, "neighbours_A": {"Ir": [2.18, 2.25, 2.27, 2.33, 2.43]}, "next_atom_beyond_those_A": 2.92, "Voronoi_volume_A3": 13.4, "Bader_charge_e": -0.39}, "top_over_the_lowest_form_eV": {"r²SCAN": 2.01}}, {"hop": 2, "between_forms": ["E", "C"], "atoms_that_move_A": [["Ir", 1.39], ["Ir", 1.3], ["Ir", 1.24], ["Ir", 1.23], ["Cl", 1.19], ["Ir", 1.02]], "Cl_at_the_top": {"height_A": 1.51, "neighbours_A": {"Ir": [2.17, 2.25, 2.27, 2.33, 2.43]}, "next_atom_beyond_those_A": 2.92, "Voronoi_volume_A3": 13.4, "Bader_charge_e": -0.39}, "top_over_its_two_ends_eV": {"r²SCAN": [0.64, 2.03]}, "top_over_the_lowest_form_eV": {"r²SCAN": 2.04}}], "lowest_route_along_[310]": {"hops_in_a_repeat": 16, "repeat_A": {"[310]": 6.08, "[-130]": 6.08}, "highest_hop": 2, "migration_barrier_eV": {"r²SCAN": 2.04, "PBEsol": 2.09, "RPBE": 1.96}}, "lowest_route_along_[-130]": {"hops_in_a_repeat": 12, "repeat_A": {"[310]": 0.0, "[-130]": 6.08}, "highest_hop": 2, "migration_barrier_eV": {"r²SCAN": 2.04, "PBEsol": 2.09, "RPBE": 1.96}}}], "result": {"in the perfect crystal": {"carried_in_r²SCAN_by": "Cl in place of Ir, with one Ir vacancy", "activation_energy_eV": {"r²SCAN": 3.19, "PBEsol": 3.47, "RPBE": 2.98}}, "along [310]": {"carried_in_r²SCAN_by": "Cl in place of Ir, with one Ir vacancy", "activation_energy_eV": {"r²SCAN": 2.49, "PBEsol": 2.36, "RPBE": 2.25}}, "along [-130]": {"carried_in_r²SCAN_by": "Cl in place of Ir, with one Ir vacancy", "activation_energy_eV": {"r²SCAN": 2.49, "PBEsol": 2.36, "RPBE": 2.25}}, "segregation_energy_eV_negative_if_bound": {"r²SCAN": -2.16, "PBEsol": -1.93, "RPBE": -2.04}, "easiest_top_over_the_lowest_state_in_the_perfect_crystal_eV": {"r²SCAN": 0.33, "PBEsol": 0.43, "RPBE": 0.2}, "easiest_direction_less_the_perfect_crystal_eV": {"r²SCAN": -0.7, "PBEsol": -1.11, "RPBE": -0.73}, "agreement": "The methods agree on the sign. In r²SCAN, PBEsol and RPBE the activation energy is lower along the boundary. They span 0.41 eV, or 37% of the largest.", "with_the_segregation_energy_counted": {"about": "That difference plus the segregation energy is the change in the activation energy of the flux of Cl, while it's dilute and in equilibrium with the perfect crystal. A strongly bound one soon fills its sites, and then gains less.", "easiest_direction_less_the_perfect_crystal_eV": {"r²SCAN": -2.86, "PBEsol": -3.04, "RPBE": -2.78}, "agreement": "The methods agree on the sign. In r²SCAN, PBEsol and RPBE that flux has a lower activation energy along the boundary. They span 0.26 eV, or 9% of the largest."}, "log10_rates": {"about": "The common logarithm of (kT/h) exp(−E/kT), per second, with that activation energy as E. The prefactor is assumed, and entropies and correlation are left out, so it may be off by a few powers of ten.", "at_100_C": {"easiest direction": {"r²SCAN": -20.7, "PBEsol": -19.0, "RPBE": -17.5, "spread": 3.2}, "perfect crystal": {"r²SCAN": -30.2, "PBEsol": -34.0, "RPBE": -27.4, "spread": 6.6}}, "at_400_C": {"easiest direction": {"r²SCAN": -5.5, "PBEsol": -4.5, "RPBE": -3.7, "spread": 1.8}, "perfect crystal": {"r²SCAN": -10.7, "PBEsol": -12.8, "RPBE": -9.2, "spread": 3.6}}}}, "structures": {"of": "Cl in place of Ir, with one Ir vacancy, at the boundary, relaxed in r²SCAN", "cell_A": [[6.0794, 6.0794, 0.0], [-6.0794, 6.0794, 0.0], [-1.2228, -2.4329, 27.4378]], "boundary_at_z_A": 13.72, "symbols": "Ir Ir Ir Ir Ir Ir Ir Ir Ir Ir Ir Ir Ir Ir Ir Ir Ir Ir Ir Ir Ir Ir Ir Ir Ir Ir Ir Ir Ir Ir Ir Ir Ir Ir Ir Ir Ir Ir Ir Ir Ir Ir Ir Ir Ir Ir Ir Ir Ir Ir Ir Ir Ir Ir Ir Ir Ir Ir Ir Ir Ir Ir Ir Ir Ir Ir Ir Ir Ir Ir Ir Ir Ir Ir Ir Ir Ir Ir Ir Ir Ir Ir Ir Ir Ir Ir Ir Ir Ir Ir Ir Ir Ir Ir Ir Ir Ir Ir Ir Ir Ir Ir Ir Ir Ir Ir Ir Ir Ir Ir Ir Ir Ir Ir Ir Ir Ir Ir Ir Ir Ir Ir Ir Ir Ir Ir Ir Ir Ir Ir Ir Ir Ir Ir Ir Ir Ir Ir Cl", "lowest_form_A": [[-0.0, 0.0, 0.86], [2.44, 1.23, 1.17], [3.64, 4.85, 1.17], [4.85, 2.44, 1.17], [1.23, 3.64, 1.17], [4.26, -0.62, 26.27], [-0.62, 1.84, 26.27], [0.59, -1.84, 26.27], [3.05, 3.05, 26.27], [1.82, 0.61, 26.57], [-0.0, 6.08, 0.86], [2.44, 7.31, 1.17], [3.64, 10.93, 1.17], [4.85, 8.52, 1.17], [1.23, 9.71, 1.17], [4.26, 5.46, 26.27], [-0.62, 7.92, 26.27], [0.59, 4.24, 26.27], [3.05, 9.13, 26.27], [1.82, 6.69, 26.57], [0.61, 1.81, 3.0], [5.48, 4.27, 3.0], [1.81, 5.48, 3.01], [4.27, 0.61, 3.01], [3.04, 3.04, 3.05], [1.21, 3.65, 4.95], [2.44, 1.21, 4.95], [3.65, 4.88, 4.95], [4.88, 2.44, 4.95], [0.0, 0.0, 4.95], [5.46, 4.26, 6.87], [0.63, 1.83, 6.87], [3.04, 3.05, 6.87], [1.81, 5.47, 6.88], [4.26, 0.63, 6.87], [0.01, 0.01, 8.79], [1.21, 3.64, 8.8], [4.88, 2.44, 8.8], [3.65, 4.88, 8.8], [2.44, 1.22, 8.82], [3.04, 3.01, 10.73], [1.82, -0.58, 10.71], [5.48, 4.27, 10.72], [0.64, 1.82, 10.75], [4.26, 0.63, 10.74], [4.87, 2.47, 12.56], [3.65, 4.85, 12.54], [1.24, 3.67, 12.54], [-0.0, 0.02, 12.81], [3.02, 3.05, 14.64], [0.58, 4.25, 14.89], [-0.64, 1.8, 14.9], [4.27, -0.59, 14.89], [4.85, 3.64, 16.72], [1.22, 2.4, 16.69], [3.62, 1.22, 16.73], [2.41, -1.22, 16.7], [0.03, 0.01, 16.71], [3.03, 3.03, 18.64], [4.22, -0.61, 18.65], [0.6, 4.24, 18.66], [-0.61, 1.83, 18.64], [1.82, 0.6, 18.63], [4.86, 3.65, 20.57], [2.42, -1.22, 20.57], [3.64, 1.22, 20.57], [1.2, 2.42, 20.57], [-0.01, -0.01, 20.58], [3.02, 3.04, 22.49], [-0.62, 1.81, 22.5], [0.61, -1.83, 22.5], [4.25, -0.6, 22.5], [1.82, 0.6, 22.5], [4.86, 3.64, 24.4], [2.43, -1.21, 24.43], [3.63, 1.21, 24.44], [1.22, 2.42, 24.44], [0.01, 0.0, 24.44], [0.61, 7.9, 3.01], [5.48, 10.35, 3.0], [1.82, 11.55, 3.01], [4.27, 6.69, 3.01], [3.04, 9.12, 3.04], [1.21, 9.73, 4.95], [2.44, 7.29, 4.95], [3.65, 10.96, 4.95], [4.88, 8.51, 4.94], [0.0, 6.08, 4.95], [5.46, 10.34, 6.86], [0.63, 7.92, 6.88], [3.06, 9.12, 6.88], [1.83, 11.54, 6.87], [4.26, 6.69, 6.88], [0.01, 6.08, 8.79], [1.21, 9.73, 8.79], [4.88, 8.52, 8.78], [3.65, 10.97, 8.8], [2.44, 7.29, 8.8], [3.06, 9.13, 10.68], [1.81, 5.48, 10.73], [5.48, 10.36, 10.73], [0.61, 7.9, 10.73], [4.28, 6.69, 10.73], [4.88, 8.53, 12.55], [2.46, 7.33, 12.56], [3.63, 10.93, 12.55], [1.25, 9.75, 12.55], [-0.01, 6.1, 12.82], [3.01, 9.13, 14.63], [1.78, 6.66, 14.88], [0.57, 10.33, 14.88], [-0.64, 7.87, 14.89], [4.27, 5.47, 14.89], [4.84, 9.72, 16.71], [1.22, 8.51, 16.71], [3.64, 7.3, 16.71], [2.42, 4.84, 16.71], [-0.01, 6.06, 16.76], [3.03, 9.11, 18.65], [4.24, 5.47, 18.64], [0.6, 10.32, 18.64], [-0.61, 7.91, 18.65], [1.83, 6.68, 18.65], [4.85, 9.73, 20.57], [2.44, 4.86, 20.57], [3.64, 7.31, 20.56], [1.19, 8.49, 20.57], [-0.0, 6.05, 20.57], [3.02, 9.12, 22.49], [-0.62, 7.89, 22.5], [0.62, 4.25, 22.5], [4.25, 5.48, 22.5], [1.82, 6.69, 22.5], [4.86, 9.72, 24.4], [2.43, 4.87, 24.43], [3.63, 7.29, 24.44], [1.21, 8.5, 24.44], [0.01, 6.08, 24.44], [2.2, 0.84, 13.72]], "top_of_the_easiest_route_A": [[-0.0, 0.0, 0.86], [2.44, 1.23, 1.17], [3.64, 4.85, 1.17], [4.85, 2.44, 1.17], [1.23, 3.64, 1.17], [4.26, -0.62, 26.27], [-0.62, 1.84, 26.27], [0.59, -1.84, 26.27], [3.05, 3.05, 26.27], [1.82, 0.61, 26.57], [-0.0, 6.08, 0.86], [2.44, 7.31, 1.17], [3.64, 10.93, 1.17], [4.85, 8.52, 1.17], [1.23, 9.71, 1.17], [4.26, 5.46, 26.27], [-0.62, 7.92, 26.27], [0.59, 4.24, 26.27], [3.05, 9.13, 26.27], [1.82, 6.69, 26.57], [0.62, 1.82, 3.0], [5.49, 4.27, 3.0], [1.83, 5.48, 3.0], [4.28, 0.61, 3.0], [3.05, 3.04, 3.04], [1.23, 3.66, 4.94], [2.46, 1.21, 4.94], [3.67, 4.88, 4.95], [4.9, 2.44, 4.94], [0.03, 0.01, 4.94], [5.5, 4.27, 6.86], [0.65, 1.84, 6.86], [3.07, 3.05, 6.87], [1.86, 5.47, 6.87], [4.3, 0.63, 6.86], [0.06, 0.02, 8.78], [1.25, 3.66, 8.81], [4.93, 2.44, 8.78], [3.7, 4.88, 8.78], [2.48, 1.23, 8.79], [3.12, 3.06, 10.7], [1.88, -0.58, 10.74], [5.55, 4.3, 10.7], [0.66, 1.82, 10.74], [4.31, 0.62, 10.71], [4.94, 2.53, 12.62], [2.56, 1.22, 12.61], [3.7, 4.88, 12.54], [1.37, 3.53, 12.6], [0.05, 0.0, 12.81], [3.12, 2.94, 14.67], [1.75, 0.58, 14.9], [-0.66, 1.76, 14.91], [4.82, 3.61, 16.7], [1.16, 2.42, 16.72], [3.56, 1.2, 16.79], [2.38, -1.24, 16.7], [-0.05, -0.02, 16.77], [2.97, 3.03, 18.64], [4.18, -0.63, 18.64], [0.55, 4.23, 18.61], [-0.66, 1.82, 18.65], [1.76, 0.58, 18.68], [4.84, 3.63, 20.56], [2.39, -1.22, 20.58], [3.61, 1.21, 20.58], [1.16, 2.42, 20.58], [-0.06, -0.01, 20.58], [3.0, 3.04, 22.49], [-0.64, 1.8, 22.5], [0.59, -1.84, 22.5], [4.23, -0.61, 22.5], [1.79, 0.6, 22.5], [4.85, 3.64, 24.4], [2.41, -1.21, 24.44], [3.62, 1.21, 24.44], [1.2, 2.42, 24.44], [-0.01, -0.0, 24.44], [0.62, 7.89, 3.0], [5.49, 10.35, 3.0], [1.83, 11.55, 3.0], [4.28, 6.69, 3.0], [3.05, 9.12, 3.04], [1.23, 9.73, 4.94], [2.46, 7.29, 4.94], [3.67, 10.96, 4.94], [4.9, 8.52, 4.94], [0.03, 6.09, 4.95], [5.5, 10.35, 6.87], [0.66, 7.91, 6.86], [3.08, 9.13, 6.88], [1.87, 11.56, 6.86], [4.3, 6.71, 6.87], [0.05, 6.09, 8.78], [1.26, 9.75, 8.78], [4.93, 8.53, 8.8], [3.7, 10.97, 8.8], [2.49, 7.31, 8.81], [3.11, 9.16, 10.73], [1.89, 5.48, 10.72], [5.52, 10.36, 10.76], [0.67, 7.93, 10.71], [4.33, 6.69, 10.73], [4.91, 8.54, 12.59], [2.51, 7.33, 12.57], [3.67, 10.94, 12.66], [1.29, 9.74, 12.57], [0.02, 6.2, 12.6], [3.0, 9.07, 14.67], [1.7, 6.7, 14.91], [0.54, 10.35, 14.87], [-1.19, 7.13, 14.66], [4.19, 5.45, 14.92], [4.77, 9.71, 16.73], [1.16, 8.51, 16.71], [3.58, 7.29, 16.71], [2.38, 4.81, 16.73], [-0.12, 6.07, 16.8], [2.98, 9.1, 18.64], [4.2, 5.46, 18.66], [0.56, 10.31, 18.66], [-0.66, 7.9, 18.64], [1.78, 6.66, 18.64], [4.8, 9.71, 20.56], [2.39, 4.84, 20.58], [3.6, 7.27, 20.57], [1.18, 8.49, 20.57], [-0.04, 6.06, 20.58], [3.0, 9.11, 22.5], [-0.64, 7.88, 22.5], [0.59, 4.24, 22.5], [4.22, 5.47, 22.5], [1.79, 6.68, 22.5], [4.84, 9.72, 24.4], [2.42, 4.86, 24.44], [3.62, 7.29, 24.45], [1.2, 8.5, 24.44], [-0.0, 6.07, 24.44], [0.5, 4.7, 14.32]]}, "notes_on_the_results": {"doubts": ["For Cl as an interstitial, or on a site beside an interstitial Ir atom, at the boundary: its highest hop along [310] moves 6 atoms at once, by 7.4 Å in all, in a cell only 8.6 Å wide, so its barrier may depend on that width.", "For Cl as an interstitial, or on a site beside an interstitial Ir atom, at the boundary: its highest hop along [-130] moves 6 atoms at once, by 7.4 Å in all, in a cell only 8.6 Å wide, so its barrier may depend on that width."]}, "run_times": ["search for forms and paths on the learned potential PET-MAD, 28 runs (107 to 141 atoms): 2 to 1,530 s each on 8 vCPUs (AMD EPYC, Intel Xeon).", "search for forms and paths on the learned potential PET-MAD, 2 runs (139 to 141 atoms): 7,663 to 7,722 s each on 16 vCPUs (AMD EPYC, Intel Xeon).", "force constants on the learned potential PET-MAD, from which DFT's optimiser starts, 31 runs (139 to 141 atoms): 38 to 254 s each on 8 vCPUs (AMD EPYC, Intel Xeon).", "r²SCAN relaxations of forms, paths and saddles in the DFT code, 43 runs (139 to 141 atoms): 13 to 311 s each on one H100.", "r²SCAN single point, with a search for lower electronic states, in the DFT code, 25 runs (107 to 141 atoms): 40 to 80 s each on one H100.", "PBEsol stresses of the perfect crystal, for its lattice, in the DFT code (1 atoms): 5 s on 16 vCPUs (AMD EPYC).", "PBEsol single point, with a search for lower electronic states, in the DFT code, 12 runs (108 to 141 atoms): 23 to 33 s each on one H100.", "RPBE stresses of the perfect crystal, for its lattice, in the DFT code (1 atoms): 5 s on 16 vCPUs (AMD EPYC).", "RPBE single point, with a search for lower electronic states, in the DFT code, 12 runs (108 to 141 atoms): 20 to 35 s each on one H100.", "r²SCAN single point, with a search for lower electronic states, in the DFT code, 2 runs (108 to 140 atoms): 49 to 59 s each on one H200.", "r²SCAN relaxations of forms, paths and saddles in the DFT code, 6 runs (107 to 108 atoms): 305 to 2,623 s each on 8 vCPUs (AMD EPYC, Intel Xeon).", "PBEsol single point, with a search for lower electronic states, in the DFT code, 3 runs (107 to 108 atoms): 110 to 126 s each on 16 vCPUs (AMD EPYC).", "RPBE single point, with a search for lower electronic states, in the DFT code, 3 runs (107 to 108 atoms): 113 to 550 s each on 16 vCPUs (AMD EPYC, Intel Xeon)."]}